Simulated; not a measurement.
{"property": "nucleation of a metal on a surface: a small cluster, flat against heaped", "metal": "Sb", "atoms": 5, "substrate": "monolayer MoTe₂", "series": ["Sb clusters on monolayer MoTe₂, by the number of atoms", "Clusters of 5 atoms on monolayer MoTe₂, by the metal", "Clusters of 5 Sb atoms, by the substrate"], "slab": "It's one free-standing layer. Its cell has 48 atoms.", "method": "Plane-wave PAW DFT, with a dipole correction, a 2×2 k-mesh and 0.03 eV of Gaussian smearing, from which the energies are extrapolated to none. r²SCAN+rVV10 (cutoff 450 eV) chose the structures. PBEsol (420 eV) and rev-vdW-DF2 (420 eV) relaxed those again wherever they give a value, with no wider search. Each of these has its own lattice constant. In the DFT code each final energy had a search for lower electronic states with collinear spins, which doesn't try every magnetic order. There is no spin–orbit, zero-point or thermal term, and no vibrations were calculated. The free atom is in each method's lowest state, which needn't be the real atom's.", "search": "The learned potentials PET-MAD-S v1.6.0 and PET-OMat-S v1.0.0 (with D3) and a third one relaxed 470 random, grown and altered starts, and any that split or came within 4.3 Å of its periodic image was dropped. r²SCAN+rVV10 at 450 eV on a 1×1 k-mesh shifted off Γ began to relax 14 of their low structures, and went on with 4, of which 3 had the full settings. A potential also chose some of the relaxations' steps, but every structure here ends on DFT's own forces (at most 0.06 eV/Å, or 0.08 in the other relaxed methods).", "definitions": "A cluster is heaped if an atom sits on top of others, or stands over 1.2 Å above one and clearly further from the slab, so an upright one counts. Any other is called flat, and can be tilted, puckered or even three-dimensional. Either may be a saddle. One under which a bond of the slab has parted counts apart, as reacted. Reactions, alloying and defects weren't searched for. But for their difference, the energies are of the lower of flat and heaped, and a positive binding is a gain.", "known_errors": "This method missed our own marks against measurements. In r²SCAN+rVV10, dimers' binding on metals had a median error of 47% (0.09 eV; always guessing the measured median gives 34%), too strong in 6 of 14, with the right sign in 10 of 11 changes over 0.1 eV. Lone atoms' binding, nearly all on metals, had a median error of 26% (0.53 eV; always guessing the measured median gives 15%), too strong in 21 of 26, with the right sign in 48 of 62 changes over 0.1 eV. Whether the flat cluster of six is the lower gave the observed wetting in 50 of 59 pairs, and wrongly said 'wets' in 9 and 'does not wet' in 0, while guessing that metals alone are wetted gets 50. No nitride, silica or passivated face was among these. A search of twice the effort from another seed, on 25 random pairs of this sort, ended over 0.1 eV lower for 8 of 129 structures and as much higher for 1 (by at most 1.2 eV, or 11% of that one's binding against free atoms). It found 6 forms that the first hadn't, and missed 3. With a denser mesh (and a metal one layer thicker) or a wider sheet, the binding per atom of 12 clusters of four against free atoms moved by at most 0.09 eV (2%). Heaped less flat moved by at most 0.11 eV (10% of its mean size), but for one case whose new search missed the lowest heap, by 2.0 eV.", "energies_eV": {"heaped less flat, for the whole cluster (positive if flat is lower)": {"r²SCAN+rVV10": -0.88, "PBEsol": -0.94, "rev-vdW-DF2": -0.76}, "binding per atom, against lone adatoms": {"r²SCAN+rVV10": 1.88, "PBEsol": 1.97, "rev-vdW-DF2": 1.86}, "binding of the last atom, against a lone adatom": {"r²SCAN+rVV10": 1.36, "PBEsol": 1.46, "rev-vdW-DF2": 1.36}, "binding per atom, against free atoms": {"r²SCAN+rVV10": 2.28, "PBEsol": 2.58, "rev-vdW-DF2": 2.44}, "binding against two clusters, of 3 and 2 atoms": {"r²SCAN+rVV10": 2.3, "PBEsol": 2.37, "rev-vdW-DF2": 2.06}}, "agreement_on_the_sign": {"heaped less flat, for the whole cluster (positive if flat is lower)": "all 3 methods agree", "binding per atom, against lone adatoms": "all 3 methods agree"}, "structures_in_r²SCAN+rVV10": {"surface_cell_ang": [[14.16, 0.0], [7.08, 12.26]], "flat": {"shape": "planar", "raised_atoms": 0, "distances_between_neighbours_ang": [2.68, 2.71, 2.71, 2.76, 2.76], "each_atom's_nearest_in_the_slab_ang": ["Te 3.87", "Te 3.88", "Te 3.85", "Te 3.71", "Te 3.69"], "heights_over_the_clean_slab's_highest_atom_but_H_ang": [3.59, 3.59, 3.31, 3.54, 3.51], "largest_move_of_a_slab_atom_but_H_ang": 0.03, "bader_charge_e": -0.01, "atoms'_Hirshfeld_moments_muB": [0.4, 0.4, -0.1, 0.1, 0.0], "moment_of_the_cell_muB": 1.0, "highest_filled_and_lowest_empty_level_on_the_mesh_from_the_vacuum_eV": [-5.32, -4.94], "binding_within_the_cluster_lifted_off_and_frozen_eV": 9.48, "binding_of_that_frozen_cluster_to_the_slab_eV": 1.05, "distance_to_its_periodic_image_ang": 9.8, "atoms_from_its_middle_ang": ["Sb 0.48 2.23 0.09", "Sb -1.73 -1.47 0.08", "Sb -2.01 1.21 -0.20", "Sb 2.32 0.16 0.03", "Sb 0.94 -2.13 0.00"], "nearest_slab_atoms_ang": ["Te 1.66 -2.98 -3.52", "Te 3.42 0.07 -3.52", "Te -1.90 3.17 -3.51", "Te 1.63 3.15 -3.49", "Te -3.69 0.08 -3.51", "Te -1.90 -2.97 -3.49", "Te -0.12 0.08 -3.50"]}, "heaped": {"shape": "three-dimensional", "raised_atoms": 1, "distances_between_neighbours_ang": [2.82, 2.85, 2.85, 2.86, 2.86, 2.88, 2.88], "each_atom's_nearest_in_the_slab_ang": ["Te 4.19", "Te 4.18", "Te 3.92", "Te 3.59", "Te 5.92"], "heights_over_the_clean_slab's_highest_atom_but_H_ang": [3.84, 3.83, 3.47, 3.02, 5.9], "largest_move_of_a_slab_atom_but_H_ang": 0.02, "bader_charge_e": 0.08, "atoms'_Hirshfeld_moments_muB": [0.0, 0.0, 0.1, 0.6, 0.1], "moment_of_the_cell_muB": 1.0, "highest_filled_and_lowest_empty_level_on_the_mesh_from_the_vacuum_eV": [-4.6, -3.86], "binding_within_the_cluster_lifted_off_and_frozen_eV": 10.57, "binding_of_that_frozen_cluster_to_the_slab_eV": 0.85, "distance_to_its_periodic_image_ang": 10.4, "atoms_from_its_middle_ang": ["Sb -0.82 1.72 -0.17", "Sb 1.10 -1.55 -0.18", "Sb -1.68 -0.99 -0.54", "Sb 1.84 1.08 -0.99", "Sb -0.44 -0.26 1.88"], "nearest_slab_atoms_ang": ["Te 1.62 3.01 -4.01", "Te 3.41 -0.09 -4.01", "Te -0.13 -0.07 -4.02", "Te -1.91 -3.13 -4.01"]}}, "lone_adatom": {"binding_against_the_free_atom_eV": {"r²SCAN+rVV10": 0.4, "PBEsol": 0.61, "rev-vdW-DF2": 0.57}, "in_r²SCAN+rVV10": {"each_atom's_nearest_in_the_slab_ang": ["Te 2.70"], "heights_over_the_clean_slab's_highest_atom_but_H_ang": [2.57], "largest_move_of_a_slab_atom_but_H_ang": 0.12, "bader_charge_e": -0.01, "atoms'_Hirshfeld_moments_muB": [0.9], "moment_of_the_cell_muB": 1.0, "highest_filled_and_lowest_empty_level_on_the_mesh_from_the_vacuum_eV": [-4.6, -4.15]}}, "free_atom's_unpaired_electrons": {"r²SCAN+rVV10": 3.0, "PBEsol": 3.0, "rev-vdW-DF2": 3.0, "HSE06+D3(BJ)": 3.0}, "clean_slab_in_r²SCAN+rVV10": {"band_edges_from_the_vacuum_on_a_3x3_mesh_through_Gamma_eV": [-5.07, -3.9]}, "other_runs": "Those of the lone adatom, the clean slab and the other references are in this pair's record of two atoms, and each smaller cluster's in its own.", "run_times": ["relaxations with a learned potential, and not DFT, 4 runs (53 atoms): 1 to 11 s each on one shared H100.", "search for a cluster's structures on the learned potential PET-MAD-S v1.6.0 (53 atoms): 301 s on 8 vCPUs (AMD EPYC).", "search for a cluster's structures on the learned potential PET-OMat-S v1.0.0 (53 atoms): 235 s on 8 vCPUs (AMD EPYC).", "r²SCAN+rVV10 points of a first look at a cluster (first steps chosen on PET-MAD-S v1.6.0, corrected to them), in the DFT code, 4 runs (53 atoms): 17 to 26 s each on one H100.", "r²SCAN+rVV10 points of a first look at a cluster (first steps chosen on PET-OMat-S v1.0.0, corrected to them), in the DFT code, 7 runs (53 atoms): 17 to 18 s each on one H100.", "r²SCAN+rVV10 points of a first look at a cluster, in the DFT code, 3 runs (53 atoms): 12 to 16 s each on one H100.", "r²SCAN+rVV10 points that relax a cluster (first steps chosen on PET-OMat-S v1.0.0, corrected to them), in the DFT code (53 atoms): 14 s on one H100.", "r²SCAN+rVV10 points that relax a cluster, in the DFT code, 2 runs (53 atoms): 18 to 20 s each on one H100.", "r²SCAN+rVV10 points that relax a cluster, with the search for lower states (first steps chosen on PET-OMat-S v1.0.0, corrected to them), in the DFT code, 2 runs (53 atoms): 29 to 30 s each on one H100.", "r²SCAN+rVV10 points that relax a cluster, with the search for lower states, in the DFT code (53 atoms): 22 s on one H100.", "PBEsol points that relax a cluster, with the search for lower states (first steps chosen on PET-OMat-S v1.0.0, corrected to them), in the DFT code, 2 runs (53 atoms): 22 to 27 s each on one H100.", "rev-vdW-DF2 points that relax a cluster, with the search for lower states (first steps chosen on PET-OMat-S v1.0.0, corrected to them), in the DFT code, 2 runs (53 atoms): 22 to 24 s each on one H100.", "r²SCAN+rVV10 single points of a cluster lifted off its slab, with the search for lower states, in the DFT code, 2 runs (5 atoms): 10 to 12 s each on one H100."]}